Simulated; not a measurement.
{"film": "amorphous Ga–Zn oxide (Ga:Zn = 1:1)", "defect": "one added F", "series": "Added F atoms in amorphous Ga–Zn oxide (Ga:Zn = 1:1), from site to site", "method": "Plane-wave PAW DFT in our DFT code, at the one k-point (¼, ¼, ¼) and at the film's own fixed lattice. r²SCAN found the structures, with the middle of a smooth cutoff at 330 eV in the searches and then at 540 eV. HSE06, DD-PBE0 and HISS are single points at those structures, at 510 eV. DD-PBE0 has 1/ε∞ = 0.306 of exact exchange, by the film's calculated ε∞, and HISS is a double range-separated hybrid. An even number of electrons was relaxed without spin, and then tested for a lower magnetic state in r²SCAN, but not in the hybrids. \"HSE06, relaxed\" is no single point, but has each structure converged again in HSE06. At each charge DFT relaxed starting structures about the site. Where a first round of those gave a form of the wanted sort, with an even number of electrons, a learned potential proposed more. The lowest form of that sort was taken, which needn't be the lowest in the cell. Where hops were searched, it then settled, step by step, into any lower minimum that it reaches with its charge kept, either over less than 0.2 eV or, if that minimum is no hop away, by a way no higher than its lowest hop. The film wasn't annealed about it. Only the ion F⁻ was searched, between the film's atoms or in the place of an O that it pushes out. The first starts lay within about 3.5 Å of the chosen O, and were followed wherever they relaxed to. A hop moves the defect by over 1.5 Å, or changes which anions are bonded to each other. It keeps its charge all the way, and in r²SCAN has a barrier back of at least 0.15 eV. Ways on which the charge leaves for a band weren't aimed at, and don't count. A move of under 2.5 Å counts only if the ion both loses a metal and gains one. Changing places with an O was hardly searched. A hop may only cross the void that it's in, and leaving that can take several times as much, so the lowest doesn't show how mobile it is. A hop's barrier is r²SCAN's highest saddle over the start, with no zero-point energy or correction for images. Where it has several, those within 0.1 eV of that one were tested too, and some lower ones, as where its prefactor is large. Its rate adds the waiting time over any of them that lengthens the wait by a quarter or more in some method. An untested one may still be the slowest. A rate is along that one way, and counts no time in any minimum but the start. A hop's end may fall further. A single hop may be undone, so these aren't the activation energies of diffusion. Climbing-image nudged elastic bands (NEBs) ran towards the likeliest neighbouring minima. A saddle was sought at each hump, and any that converged was relaxed down both sides, until saddles, or NEBs with no hump, joined the two ends, or a few rounds had run. The lowest hops found are given, with each sort of end in turn. Rates are from harmonic transition-state theory with quantum modes and no thermal expansion, times Skodje and Truhlar's tunnelling factor for a parabolic barrier. A prefactor is one saddle's rate divided by exp(−barrier/kT), so it includes the zero-point energy, which the barrier leaves out. Every method's rate has r²SCAN's prefactor, in which any other mode within 15 cm⁻¹ of zero counts as 15. The modes are the whole cell's, at the lower cutoff. Structures and charges are r²SCAN's. A way that was still unjoined after a few rounds of NEBs was dropped, unless those put it under every joined hop, in which case more were run. In, Ga and Zn count as bonded to O, F or N within 2.65, 2.35 and 2.5 Å, and to Cl within 0.35 more. Two anions are bonded within 2.1 Å, or 2.3 with Cl. A metal's count of O leaves out an added O₂. Its bond to O is broken or made if it passes that length by 0.15 Å on both sides.", "film's_making": "The film is modelled by 8 cubic, periodic and stoichiometric cells of 162 atoms, with no surface and no hydrogen of their own. A learned potential cooled each from a melt, at 10 K/ps from 1,900 to 700 K, at no pressure. r²SCAN relaxed the cells to zero pressure, though a cube keeps a shear stress of about 1 GPa, and aged them: it put a vacancy (neutral, and +2) or a proton at each O, or a hydride beside each metal atom, relaxed, undid that and relaxed again, and kept any form that was over 0.04 eV lower with no O–O or metal–metal bond. A wider search can still find lower ones. A sputtered or ALD film isn't made so, and its structure may differ.", "known_errors": "At 14 sites of seven such defects in two compositions, r²SCAN's search was repeated with about twice the starts and paths. Two, of F and Cl in an O's place, found lower starts and hadn't ended. Of the others' 14 lowest barriers, eight stayed within 0.05 eV, and six fell, by 3 to 23%, so a lower hop is often missed. Converged again in cells four times as large, in r²SCAN at the lower cutoff, 13 barriers moved by 0.06 eV (root mean square; 4% of their mean), and one of them by about 20%. Another, which moves 26 atoms, didn't converge there. At the same structures, 94 r²SCAN barriers, none of them O₂'s, differed in VASP by 0.05 eV (root mean square; 4% of their mean), and the oxide ion's by 9%. Against the RPA at the same structures, 131 barriers of F, Cl, N₂ and the oxide ion differed by 8% in r²SCAN, 4% in HSE06, 5% in DD-PBE0 and 14% in HISS (root mean squares, over their mean of 1.3 eV). These defects' prefactors weren't tested, and nor was the harmonic approximation.", "lab_check": "We know of no measured barrier or rate that is surely this defect's, so these values are unchecked.", "cell": {"atoms": "Ga36 Zn36 O90", "side_Å": 12.7, "film's_density_g/cm³": 5.17}, "site": "cell 5, site 79, an O that was chosen at random, apart from its cell's others", "charges": [{"charge": "−1", "start": {"it_is": "a fluoride ion", "its_anions": [{"atom": "F", "its_metals_(and_how_many_O_each_has)": "Zn at 2.03 Å (4 O), Zn at 2.05 Å (4 O)", "Bader_charge_e": -0.8}]}, "search": "21 relaxations at neighbouring places, 21 NEBs and 17 saddles, some of which may be the same", "hops": [{"hop": "F moves to another place", "its_move_Å": 3.79, "its_metals": {"kept": "none", "lost": "Zn2", "gained": "Zn2"}, "saddles_on_the_way": 2, "film's_change": {"furthest_move": "F by 3.79 Å", "move_over_0.5_Å": "1 F, 5 O, 1 Ga and 2 Zn", "bonds_broken": "3 Ga–O and 4 Zn–O", "bonds_made": "1 Ga–O and 7 Zn–O"}, "saddle": {"its_unstable_mode_moves_most": "O", "its_anions": [{"atom": "F", "its_metals_(and_how_many_O_each_has)": "Zn at 2.16 Å (4 O), Zn at 2.18 Å (4 O), Ga at 2.23 Å (4 O), Zn at 2.40 Å (6 O)", "Bader_charge_e": -0.81}], "moving_O's_metals": "Ga at 1.78 Å (4 O), Zn at 1.90 Å (4 O), Zn at 1.97 Å (5 O)", "atoms_within_3.5_Å_of_the_moving_O_xyz": "O 0.00 0.00 0.00; Ga -0.38 1.69 0.42; Zn 0.10 -1.29 1.39; Zn 0.91 0.38 -1.70; F -0.21 -2.42 -0.42; O 0.45 2.33 -1.20; O -0.96 -0.15 2.65; O 1.93 0.85 2.01; O -1.02 -0.05 -2.74; O -2.06 2.11 -0.36; Zn -1.85 -1.73 -1.67; O 2.86 0.78 -1.15; Zn -2.42 1.05 -1.99; O -0.13 2.64 1.99; Ga 2.99 1.33 0.57; O 1.51 -1.16 -2.80; Zn 0.39 1.05 3.24; O 1.95 -2.14 1.92", "imaginary_wavenumber_cm⁻¹": 55}, "end": {"it_is": "a fluoride ion", "its_anions": [{"atom": "F", "its_metals_(and_how_many_O_each_has)": "Zn at 1.97 Å (4 O), Zn at 1.99 Å (4 O)", "Bader_charge_e": -0.8}]}, "end_over_the_start_eV": {"r²SCAN": 0.89, "HSE06": 0.89, "DD-PBE0": 0.9, "HISS": 0.96, "HSE06, relaxed": 0.89}, "barrier_eV": {"r²SCAN": 1.44, "HSE06": 1.42, "DD-PBE0": 1.4, "HISS": 1.4, "HSE06, relaxed": 1.42}, "barrier's_range_across_methods": {"eV": 0.04, "percent_of_their_mean": 3}, "zero-point_change_eV": 0.0, "rates": {"100 °C": {"prefactor_THz": 21.0, "log10_of_the_rate_per_second": {"r²SCAN": -6.1, "HSE06": -5.8, "DD-PBE0": -5.6, "HISS": -5.6, "HSE06, relaxed": -5.9}, "range_in_decades": 0.6}, "250 °C": {"prefactor_THz": 24.0, "log10_of_the_rate_per_second": {"r²SCAN": -0.5, "HSE06": -0.3, "DD-PBE0": -0.1, "HISS": -0.1, "HSE06, relaxed": -0.3}, "range_in_decades": 0.4}, "400 °C": {"prefactor_THz": 25.0, "log10_of_the_rate_per_second": {"r²SCAN": 2.6, "HSE06": 2.8, "DD-PBE0": 2.9, "HISS": 2.9, "HSE06, relaxed": 2.8}, "range_in_decades": 0.3}}}, {"hop": "F moves to another place", "its_move_Å": 3.47, "its_metals": {"kept": "Zn", "lost": "Zn", "gained": "Ga2Zn"}, "saddles_on_the_way": 1, "film's_change": {"furthest_move": "F by 3.47 Å", "move_over_0.5_Å": "1 F, 5 O and 2 Zn", "bonds_broken": "1 Ga–O and 4 Zn–O", "bonds_made": "7 Zn–O"}, "saddle": {"its_unstable_mode_moves_most": "F", "its_anions": [{"atom": "F", "its_metals_(and_how_many_O_each_has)": "Zn at 1.90 Å (4 O), Ga at 1.91 Å (4 O)", "Bader_charge_e": -0.8}], "atoms_within_3.5_Å_of_the_moving_F_xyz": "F 0.00 0.00 0.00; Zn -0.38 1.84 0.22; Ga -0.43 -1.55 -1.03; O -0.30 -2.10 0.96; Ga 0.14 -0.84 2.28; O -0.70 -0.19 -2.36; O -0.14 0.99 2.32; Zn 1.31 0.50 -2.23; O 2.44 0.79 -0.58; O 0.41 2.39 -1.49; O 1.99 -1.11 2.07; Ga 3.03 -0.33 0.71; O 1.11 -2.20 -1.94; Zn -2.38 0.75 -2.06; O -1.99 -2.51 -0.97; O -1.98 2.47 1.14", "imaginary_wavenumber_cm⁻¹": 99}, "end": {"it_is": "a fluoride ion", "its_anions": [{"atom": "F", "its_metals_(and_how_many_O_each_has)": "Ga at 2.00 Å (4 O), Ga at 2.12 Å (4 O), Zn at 2.34 Å (4 O), Zn at 2.36 Å (5 O)", "Bader_charge_e": -0.82}]}, "end_over_the_start_eV": {"r²SCAN": 0.71, "HSE06": 0.77, "DD-PBE0": 0.79, "HISS": 0.86, "HSE06, relaxed": 0.78}, "barrier_eV": {"r²SCAN": 1.69, "HSE06": 1.79, "DD-PBE0": 1.83, "HISS": 1.96, "HSE06, relaxed": 1.79}, "barrier's_range_across_methods": {"eV": 0.27, "percent_of_their_mean": 15}, "zero-point_change_eV": -0.04, "rates": {"100 °C": {"prefactor_THz": 3.0, "log10_of_the_rate_per_second": {"r²SCAN": -10.4, "HSE06": -11.7, "DD-PBE0": -12.3, "HISS": -14.0, "HSE06, relaxed": -11.8}, "range_in_decades": 3.6}, "250 °C": {"prefactor_THz": 2.4, "log10_of_the_rate_per_second": {"r²SCAN": -3.9, "HSE06": -4.8, "DD-PBE0": -5.2, "HISS": -6.5, "HSE06, relaxed": -4.9}, "range_in_decades": 2.6}, "400 °C": {"prefactor_THz": 2.2, "log10_of_the_rate_per_second": {"r²SCAN": -0.3, "HSE06": -1.0, "DD-PBE0": -1.4, "HISS": -2.3, "HSE06, relaxed": -1.1}, "range_in_decades": 2.0}}}], "barriers_of_the_other_hops_that_were_found,_in_r²SCAN_at_the_lower_cutoff_eV": [1.75, 1.91, 1.99, 2.11, 2.23, 2.32, 2.4]}], "note_on_the_runs": "A run of rough relaxations has up to four, with the time of all and the steps of the longest.", "run_times": ["rough r²SCAN relaxations of a search, in our DFT code, 6 runs (163 atoms): 211 to 2,018 s each on 4 vCPUs (AMD EPYC, Intel Xeon).", "rough r²SCAN bands, with their saddles and descents, in our DFT code, 21 runs (163 atoms): 124 to 5,239 s each on 4 vCPUs (AMD EPYC, Intel Xeon).", "r²SCAN saddle search and single point, in our DFT code, 2 runs (163 atoms): 170 to 388 s each on 8 vCPUs (AMD EPYC, Intel Xeon).", "single points in HSE06, DD-PBE0, HISS, with the search for lower states, in our DFT code, 4 runs (163 atoms): 43 to 75 s each on one H100.", "HSE06 saddle search and single point, in our DFT code, 2 runs (163 atoms): 22 to 30 s each on one H100.", "r²SCAN relaxation and single point, in our DFT code, 2 runs (163 atoms): 132 to 262 s each on 8 vCPUs (AMD EPYC).", "HSE06 relaxation and single point, in our DFT code, 2 runs (163 atoms): 21 s each on one H100.", "the whole cell's rough r²SCAN force constants, by finite differences, in our DFT code, 3 runs (163 atoms): 188 to 213 s each on one H100."]}